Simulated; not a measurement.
{"subject": "Diffusion of Ti in place of Ni, with one Ni vacancy, along the Σ5 (310)[001] symmetric tilt boundary of NiAl (CsCl type)", "series": ["Vacancies, alone or with a guest, diffusing along the Σ5 (310)[001] symmetric tilt boundary of NiAl (CsCl type), in which the moving element changes", "Diffusion of Ti in place of Ni, with one Ni vacancy, along grain boundaries of NiAl (CsCl type), in which the boundary changes"], "method": "Plane-wave PAW r²SCAN, at a cutoff of 480 eV, with no spin–orbit coupling, zero-point energy, tunnelling or entropy. The periodic cell has 168 sites and one defect, 8.6 Å from its images. Its size is fixed, as are the atoms at its second boundary, 13.1 Å away. The perfect crystal's cell has 128 sites, and meshes that are about as dense. A learned potential proposed the defect's forms and the hops between them, some of several atoms at once, within about 4.5 Å of the boundary. An optimiser of ours then relaxed on r²SCAN's forces the forms that might be lowest, and the forms and saddles of the lowest routes, aiming at 0.03 eV/Å, on 5 k-points and with a Gaussian smearing of 0.25 eV. Those runs had no spin. It passed by those of the host's hops that the potential, corrected by the case's DFT results, put about 0.3 eV or more under their route's top. Hops in which atoms pass from site to site in a ring round the cell, or that take an antisite about half its width from the rest of the defect, were left out. Each relaxed hop was traced from end to end, in steps that move no atom by more than about 1 Å, so a short one may have no points but its ends and its top. No frequencies were calculated. Each energy is a single point on 28 k-points, with a search for lower electronic states, extrapolated from a smearing of 0.15 eV. There the program solves a few k-points and interpolates to the rest, and the search's trials take a coarser mesh. The other methods are such single points on r²SCAN's deciding structures, on 28 k-points, scaled to their own volume of NiAl: PBEsol (360 eV, lengths × 0.9993) and RPBE (360 eV, lengths × 1.0186). Lengths, charges and moments are r²SCAN's. A route is a chain of hops that carries Ti on without end, at least partly along the named direction, and its migration barrier is its highest point over that defect's lowest form. A guest and its vacancy or extra atom travel together, within about half the cell's width, so routes on which they part are left out. Of the host's atoms only Ni was sent from site to site, so forms and routes with antisites weren't sought, though any that turned up count. They could raise or lower the barrier. Each migration barrier counts from the lowest state in its own cell, so where the boundary binds the mover it can have a higher one than the crystal and still carry more.", "known_errors": "In random cases without a gap, a second search, twice as hard and on another potential, changed the easiest direction's value by 0.03 eV on average (2% of the mean value), and by over 0.1 eV in 4 of 32, and the other direction's by 0.02 eV on average (1% of the mean value), and by over 0.1 eV in 3 of 32. In tests, mostly of metals' grain boundaries, a new search in a cell of about twice the area changed the easiest direction's value by 0.15 eV on average (8% of the mean value), and by over 0.1 eV in 7 of 12, and the other direction's by 0.13 eV on average (6% of the mean value), and by over 0.1 eV in 3 of 11. One ordered boundary or interface at 0 K isn't a real one, which is more disordered and has many routes. ", "lab_check": "Too few measurements could be compared to pass or fail our migration barriers in conducting compounds. The mean error of r²SCAN was 1.56 eV for 3 loosely measured activation energies of guests in films of TiN (205% of their size, with all of ours too high). Such measurements disagree widely, and a film may have open gaps between its grains.", "clean_boundary": {"method": "r²SCAN", "crystal": "CsCl type", "sigma": 5, "disorientation_deg": 36.87, "energy_J_m2": 1.22, "excess_volume_A": 0.39, "work_of_separation_J_m2": 3.52, "roomiest_hole_radius_A": 2.18, "roomiest_hole_radius_in_the_bulk_A": 1.6, "repeat_in_coincidence_cells": 1, "found_by": "A search of 664 trials on interatomic potentials, ranked by the learned PET-MAD, varied the grains' slide, the boundary's number of atoms and its repeat, at the crystal's composition. r²SCAN relaxed the lowest candidates, and this is the lowest of those that ended soundly, or the simplest that ties with it."}, "doubts": ["At the boundary a lone Ni vacancy's lowest route passes through antisites in r²SCAN. Those weren't sought systematically beside the guest, so the guest's barrier may be too high, and its values don't compare with that vacancy's.", "Some of these results are doubtful; see the notes after them."], "in_the_perfect_crystal": [{"defect": "Ti in place of Ni, with one Ni vacancy", "searched": {"PET-MAD": {"starts": 20, "forms": 4, "paths": 14}, "r²SCAN": {"forms": 2, "paths": 2}}, "forms": [{"form": "A", "Ti": {"neighbours_A": {"Al": [2.6, 2.6, 2.61, 2.61, 2.61, 2.61, 2.62, 2.62], "Ni": [2.79, 2.79, 2.8, 2.81, 2.84, 2.85]}, "next_atom_beyond_those_A": 4.03, "Voronoi_volume_A3": 13.0, "from_the_nearest_Ni_site_A": 0.03, "Bader_charge_e": 0.93, "moment_muB": 0.74}, "emptiest_Ni_site_before_it_was_emptied": {"neighbours_A": {"Al": [2.48, 2.48, 2.48, 2.48, 2.48, 2.48, 2.48, 2.48], "Ni": [2.86, 2.86, 2.86, 2.86, 2.86, 2.86]}, "next_atom_beyond_those_A": 4.05, "Voronoi_volume_A3": 11.7}, "nearest_atom_to_that_site_now_A": 2.34, "Ti_to_that_A": 4.02, "over_the_lowest_form_eV": {"r²SCAN": 0.0}}, {"form": "B", "Ti": {"neighbours_A": {"Al": [2.58, 2.58, 2.58, 2.58, 2.62, 2.63, 2.63, 2.63], "Ni": [2.72, 2.78, 2.78, 2.79, 2.79]}, "next_atom_beyond_those_A": 4.0, "Voronoi_volume_A3": 13.0, "from_the_nearest_Ni_site_A": 0.12, "Bader_charge_e": 0.84, "moment_muB": 0.58}, "emptiest_Ni_site_before_it_was_emptied": {"neighbours_A": {"Al": [2.48, 2.48, 2.48, 2.48, 2.48, 2.48, 2.48, 2.48], "Ni": [2.86, 2.86, 2.86, 2.86, 2.86, 2.86]}, "next_atom_beyond_those_A": 4.05, "Voronoi_volume_A3": 11.7}, "nearest_atom_to_that_site_now_A": 2.42, "Ti_to_that_A": 2.99, "over_the_lowest_form_eV": {"r²SCAN": 0.55}}], "main_hops": [{"hop": 1, "between_forms": ["B", "B"], "atoms_that_move_A": [["Ti", 3.11]], "Ti_at_the_top": {"neighbours_A": {"Al": [2.44, 2.44, 2.44, 2.44]}, "next_atom_beyond_those_A": 3.17, "Voronoi_volume_A3": 16.7}, "top_over_its_two_ends_eV": {"r²SCAN": [1.26, 1.26]}, "top_over_the_lowest_form_eV": {"r²SCAN": 1.81}}, {"hop": 2, "between_forms": ["A", "B"], "atoms_that_move_A": [["Ni", 2.97]], "Ni_at_the_top": {"neighbours_A": {"Al": [2.18, 2.21, 2.33, 2.37]}, "next_atom_beyond_those_A": 2.84, "Voronoi_volume_A3": 15.3, "moment_muB": 0.06}, "top_over_its_two_ends_eV": {"r²SCAN": [2.87, 2.32]}, "top_over_the_lowest_form_eV": {"r²SCAN": 2.87}}], "lowest_route_in_any_direction": {"hops_in_a_repeat": 5, "repeat_A": 2.86, "highest_hop": 2, "migration_barrier_eV": {"r²SCAN": 2.87, "PBEsol": 2.73, "RPBE": 2.47}}}], "at_the_boundary": [{"defect": "Ti in place of Ni, with one Ni vacancy", "searched": {"PET-MAD": {"starts": 91, "forms": 110, "paths": 199}, "r²SCAN": {"forms": 26, "paths": 19, "further_tops_looked_at": 1}}, "forms": [{"form": "A", "Ti": {"height_A": 0.01, "neighbours_A": {"Ni": [2.57, 3.08, 3.09, 3.11, 3.12], "Al": [2.74, 2.75, 2.83, 2.84, 2.84, 2.84, 3.31]}, "next_atom_beyond_those_A": 3.32, "Voronoi_volume_A3": 17.4, "from_the_nearest_Ni_site_A": 1.21, "moment_muB": 0.65}, "emptiest_Ni_site_before_it_was_emptied": {"height_A": 1.18, "neighbours_A": {"Ni": [2.36, 2.74, 2.75, 2.86, 2.86], "Al": [2.41, 2.41, 2.44, 2.44, 2.59, 2.59]}, "next_atom_beyond_those_A": 3.1, "Voronoi_volume_A3": 12.6}, "nearest_atom_to_that_site_now_A": 1.22, "Ti_to_that_A": 1.22, "over_the_lowest_form_eV": {"r²SCAN": 0.0}}, {"form": "B", "Ti": {"height_A": 0.7, "neighbours_A": {"Ni": [2.21, 2.64, 2.64], "Al": [2.61, 2.7, 2.76, 2.81, 2.88, 2.89]}, "next_atom_beyond_those_A": 3.08, "Voronoi_volume_A3": 15.1, "from_the_nearest_Ni_site_A": 0.62}, "emptiest_Ni_site_before_it_was_emptied": {"height_A": 1.18, "neighbours_A": {"Ni": [2.36, 2.74, 2.75, 2.86, 2.86], "Al": [2.41, 2.41, 2.44, 2.44, 2.59, 2.59]}, "next_atom_beyond_those_A": 3.1, "Voronoi_volume_A3": 12.6}, "nearest_atom_to_that_site_now_A": 2.27, "Ti_to_that_A": 3.1, "over_the_lowest_form_eV": {"r²SCAN": 1.12}}, {"form": "C", "Ti": {"height_A": 3.44, "neighbours_A": {"Ni": [2.51, 2.52, 2.78, 2.79, 3.1, 3.15], "Al": [2.66, 2.66, 2.68, 2.68, 2.75, 2.75, 2.76, 2.76]}, "next_atom_beyond_those_A": 3.74, "Voronoi_volume_A3": 13.6, "from_the_nearest_Ni_site_A": 0.3}, "emptiest_Ni_site_before_it_was_emptied": {"height_A": 2.01, "neighbours_A": {"Al": [2.45, 2.45, 2.46, 2.46, 2.52, 2.52, 2.6, 2.6], "Ni": [2.75, 2.85, 2.86, 2.86, 2.96]}, "next_atom_beyond_those_A": 3.97, "Voronoi_volume_A3": 12.3}, "nearest_atom_to_that_site_now_A": 2.13, "Ti_to_that_A": 3.82, "over_the_lowest_form_eV": {"r²SCAN": 1.47}}, {"form": "D", "Ti": {"height_A": 1.22, "neighbours_A": {"Ni": [2.45, 2.49, 2.5, 2.62], "Al": [2.57, 2.63, 2.77, 2.8, 2.81, 3.03, 3.05]}, "next_atom_beyond_those_A": 3.65, "Voronoi_volume_A3": 15.0, "from_the_nearest_Ni_site_A": 2.36}, "antisites": ["Al on Ni, 4.1 Å from the empty site", "Ti on Al, 2.4 Å from the empty site"], "element_of_the_empty_site": "Ni", "emptiest_Ni_site_before_it_was_emptied": {"height_A": 2.01, "neighbours_A": {"Al": [2.45, 2.45, 2.46, 2.46, 2.52, 2.52, 2.6, 2.6], "Ni": [2.75, 2.85, 2.86, 2.86, 2.96]}, "next_atom_beyond_those_A": 3.97, "Voronoi_volume_A3": 12.3}, "nearest_atom_to_that_site_now_A": 0.09, "Ti_to_that_A": 2.58, "host_atoms_well_off_their_sites": 1, "over_the_lowest_form_eV": {"r²SCAN": 2.35}}, {"form": "E", "Ti": {"height_A": 2.77, "neighbours_A": {"Ni": [2.38, 2.44, 2.56, 2.59, 2.6], "Al": [2.77, 2.83, 2.88, 2.91, 2.96, 2.99, 3.02]}, "next_atom_beyond_those_A": 3.88, "Voronoi_volume_A3": 15.4, "from_the_nearest_Ni_site_A": 2.24}, "antisites": ["Ti on Al, 2.4 Å from the empty site"], "atoms_between_sites": ["Al", "Ni"], "element_of_the_empty_site": "Ni", "emptiest_Ni_site_before_it_was_emptied": {"height_A": 3.73, "neighbours_A": {"Al": [2.47, 2.47, 2.49, 2.49, 2.51, 2.51, 2.52, 2.52], "Ni": [2.74, 2.76, 2.86, 2.86, 2.91, 2.94]}, "next_atom_beyond_those_A": 3.96, "Voronoi_volume_A3": 11.9}, "nearest_atom_to_that_site_now_A": 2.12, "Ti_to_that_A": 2.43, "host_atoms_well_off_their_sites": 2, "over_the_lowest_form_eV": {"r²SCAN": 2.46}}, {"form": "F", "Ti": {"height_A": 1.17, "neighbours_A": {"Ni": [2.44, 2.52, 2.84], "Al": [2.58, 2.75, 2.77, 2.8, 2.83, 2.89, 3.04]}, "next_atom_beyond_those_A": 3.52, "Voronoi_volume_A3": 16.8, "from_the_nearest_Ni_site_A": 2.12}, "antisites": ["Al on Ni, 4.2 Å from the empty site", "Ti on Al, 2.4 Å from the empty site"], "atoms_between_sites": ["Ni"], "element_of_the_empty_site": "Ni", "emptiest_Ni_site_before_it_was_emptied": {"height_A": 2.97, "neighbours_A": {"Al": [2.41, 2.41, 2.44, 2.44, 2.5, 2.5, 2.53, 2.53], "Ni": [2.76, 2.86, 2.86, 2.87, 2.96, 3.06]}, "next_atom_beyond_those_A": 3.98, "Voronoi_volume_A3": 11.7}, "nearest_atom_to_that_site_now_A": 2.15, "Ti_to_that_A": 2.76, "host_atoms_well_off_their_sites": 2, "over_the_lowest_form_eV": {"r²SCAN": 3.05}}], "main_hops": [{"hop": 1, "between_forms": ["A", "one that isn't listed"], "atoms_that_move_A": [["Ni", 2.95]], "Ni_at_the_top": {"height_A": 1.25, "neighbours_A": {"Al": [2.19, 2.28, 2.28], "Ti": [2.23]}, "next_atom_beyond_those_A": 2.68, "Voronoi_volume_A3": 13.4}, "top_over_the_lowest_form_eV": {"r²SCAN": 1.86}}, {"hop": 2, "between_forms": ["B", "B"], "atoms_that_move_A": [["Ti", 3.23]], "Ti_at_the_top": {"height_A": 0.76, "neighbours_A": {"Ni": [2.4, 2.41], "Al": [2.48, 2.55, 2.6]}, "next_atom_beyond_those_A": 3.02, "Voronoi_volume_A3": 16.7, "moment_muB": 0.59}, "top_over_its_two_ends_eV": {"r²SCAN": [0.83, 0.83]}, "top_over_the_lowest_form_eV": {"r²SCAN": 1.95}}, {"hop": 3, "between_forms": ["C", "E"], "atoms_that_move_A": [["Al", 3.3], ["Ti", 2.28], ["Ni", 2.02], ["Al", 1.17], ["Al", 0.83]], "Ti_at_the_top": {"height_A": 3.34, "neighbours_A": {"Ni": [2.36, 2.38, 2.46, 2.82], "Al": [2.56, 2.59, 2.68, 2.7]}, "next_atom_beyond_those_A": 3.1, "Voronoi_volume_A3": 15.1}, "top_over_its_two_ends_eV": {"r²SCAN": [2.46, 1.47]}, "top_over_the_lowest_form_eV": {"r²SCAN": 3.93}}, {"hop": 4, "between_forms": ["one that isn't listed", "one that isn't listed"], "atoms_that_move_A": [["Ni", 3.1]], "Ni_at_the_top": {"height_A": 1.22, "neighbours_A": {"Al": [2.2, 2.28, 2.29, 2.34]}, "next_atom_beyond_those_A": 2.73, "Voronoi_volume_A3": 15.6}, "top_over_the_lowest_form_eV": {"r²SCAN": 4.04}}, {"hop": 5, "between_forms": ["D", "F"], "atoms_that_move_A": [["Al", 2.73], ["Al", 2.49], ["Ni", 2.39]], "Al_at_the_top": {"height_A": 0.85, "neighbours_A": {"Ni": [2.3, 2.37, 2.62], "Al": [2.5, 2.54, 2.67, 2.88]}, "next_atom_beyond_those_A": 2.97, "Voronoi_volume_A3": 14.7}, "top_over_its_two_ends_eV": {"r²SCAN": [1.77, 1.07]}, "top_over_the_lowest_form_eV": {"r²SCAN": 4.12}}], "lowest_route_along_[001]": {"hops_in_a_repeat": 5, "repeat_A": {"[001]": 2.86, "[1-30]": 0.0}, "highest_hop": 2, "migration_barrier_eV": {"r²SCAN": 1.95, "PBEsol": 1.9, "RPBE": 1.71}}, "lowest_route_along_[1-30]": {"hops_in_a_repeat": 24, "repeat_A": {"[001]": 2.86, "[1-30]": 9.06}, "highest_hop": 5, "migration_barrier_eV": {"r²SCAN": 4.12, "PBEsol": 3.84, "RPBE": 3.59}}}], "result": {"in the perfect crystal": {"migration_barrier_eV": {"r²SCAN": 2.87, "PBEsol": 2.73, "RPBE": 2.47}}, "along [001]": {"migration_barrier_eV": {"r²SCAN": 1.95, "PBEsol": 1.9, "RPBE": 1.71}}, "along [1-30]": {"migration_barrier_eV": {"r²SCAN": 4.12, "PBEsol": 3.84, "RPBE": 3.59}}, "segregation_energy_eV_negative_if_bound": {"r²SCAN": -2.04, "PBEsol": -1.94, "RPBE": -1.72}, "easiest_top_over_the_lowest_state_in_the_perfect_crystal_eV": {"r²SCAN": -0.09, "PBEsol": -0.04, "RPBE": -0.02}, "easiest_direction_less_the_perfect_crystal_eV": {"r²SCAN": -0.92, "PBEsol": -0.83, "RPBE": -0.76}, "agreement": "The methods agree on the sign. In r²SCAN, PBEsol and RPBE the migration barrier is lower along the boundary. They span 0.16 eV, or 17% of the largest.", "with_the_segregation_energy_counted": {"about": "That difference plus the segregation energy is the change in the activation energy of the flux that this defect carries, while it's dilute and in equilibrium with the perfect crystal. A strongly bound one soon fills its sites, and then gains less. Another defect may carry more.", "easiest_direction_less_the_perfect_crystal_eV": {"r²SCAN": -2.96, "PBEsol": -2.77, "RPBE": -2.48}, "agreement": "The methods agree on the sign. In r²SCAN, PBEsol and RPBE that flux has a lower activation energy along the boundary. They span 0.48 eV, or 16% of the largest."}, "log10_rates": {"about": "The common logarithm of (kT/h) exp(−E/kT), per second, with that migration barrier as E. The prefactor is assumed, and entropies and correlation are left out, so it may be off by a few powers of ten. It's for a defect that is already there.", "at_100_C": {"easiest direction": {"r²SCAN": -13.4, "PBEsol": -12.8, "RPBE": -10.2, "spread": 3.2}, "perfect crystal": {"r²SCAN": -25.9, "PBEsol": -24.0, "RPBE": -20.5, "spread": 5.4}}, "at_400_C": {"easiest direction": {"r²SCAN": -1.5, "PBEsol": -1.1, "RPBE": 0.3, "spread": 1.8}, "perfect crystal": {"r²SCAN": -8.3, "PBEsol": -7.3, "RPBE": -5.3, "spread": 3.0}}}}, "structures": {"of": "Ti in place of Ni, with one Ni vacancy, at the boundary, relaxed in r²SCAN", "cell_A": [[8.5913, 0.0, 0.0], [0.0, 9.056, 0.0], [0.0, 0.0, 26.1439]], "boundary_at_z_A": 13.07, "symbols": "Al Al Al Al Al Al Al Al Al Al Al Al Al Al Al Ni Ni Ni Ni Ni Ni Ni Ni Ni Al Al Al Al Al Al Al Al Al Al Al Al Al Al Al Al Al Al Al Al Al Al Al Al Al Al Al Al Al Al Al Al Al Al Al Al Al Al Al Al Al Al Al Al Al Al Al Al Al Al Al Al Al Al Al Al Al Al Al Al Al Al Al Al Al Al Al Al Al Ni Ni Ni Ni Ni Ni Ni Ni Ni Ni Ni Ni Ni Ni Ni Ni Ni Ni Ni Ni Ni Ni Ni Ni Ni Ni Ni Ni Ni Ni Ni Ni Ni Ni Ni Ni Ni Ni Ni Ni Ni Ni Ni Ni Ni Ni Ni Ni Ni Ni Ni Ni Ni Ni Ni Ni Ni Ni Ni Ni Ni Ni Ni Ni Ni Ni Ni Ni Ni Ni Ni Ni Ni Ti", "lowest_form_A": [[1.43, 5.4, 0.0], [1.43, 2.71, 1.27], [1.43, 0.0, 1.85], [1.43, 0.0, 24.29], [1.43, 2.71, 24.87], [4.3, 5.4, 0.0], [4.3, 2.71, 1.27], [4.3, 0.0, 1.85], [4.3, 0.0, 24.29], [4.3, 2.71, 24.87], [7.16, 5.4, 0.0], [7.16, 2.71, 1.27], [7.16, 0.0, 1.85], [7.16, 0.0, 24.29], [7.16, 2.71, 24.87], [0.0, 1.01, 0.0], [0.0, 7.2, 1.18], [0.0, 7.2, 24.96], [2.86, 1.01, 0.0], [2.86, 7.2, 1.18], [2.86, 7.2, 24.96], [5.73, 1.01, 0.0], [5.73, 7.2, 1.18], [5.73, 7.2, 24.96], [1.43, 6.34, 2.92], [1.43, 3.62, 3.86], [1.44, 0.9, 4.73], [1.44, 7.26, 5.59], [1.43, 4.51, 6.56], [1.43, 1.79, 7.48], [1.43, 8.16, 8.32], [1.43, 5.43, 9.23], [1.39, 2.68, 10.27], [1.43, 9.05, 11.17], [1.45, 6.37, 11.8], [1.53, 3.84, 13.08], [1.45, 6.37, 14.35], [1.43, 9.05, 14.97], [1.39, 2.68, 15.88], [1.43, 5.43, 16.92], [1.43, 8.16, 17.83], [1.43, 1.79, 18.66], [1.43, 4.51, 19.58], [1.44, 7.26, 20.56], [1.44, 0.9, 21.41], [1.43, 3.62, 22.29], [1.43, 6.34, 23.22], [4.3, 6.34, 2.92], [4.3, 3.62, 3.86], [4.3, 0.9, 4.74], [4.3, 7.26, 5.59], [4.3, 4.51, 6.56], [4.3, 1.79, 7.49], [4.3, 8.18, 8.33], [4.3, 5.44, 9.22], [4.3, 2.71, 10.18], [4.3, 9.06, 11.2], [4.3, 6.38, 11.8], [4.3, 3.67, 13.07], [4.3, 6.38, 14.35], [4.3, 9.06, 14.95], [4.3, 2.71, 15.97], [4.3, 5.44, 16.93], [4.3, 8.18, 17.82], [4.3, 1.79, 18.65], [4.3, 4.52, 19.58], [4.3, 7.26, 20.55], [4.3, 0.9, 21.41], [4.3, 3.62, 22.29], [4.3, 6.34, 23.22], [7.16, 6.34, 2.92], [7.16, 3.62, 3.86], [7.16, 0.9, 4.73], [7.16, 7.26, 5.59], [7.17, 4.51, 6.56], [7.16, 1.79, 7.48], [7.16, 8.16, 8.32], [7.17, 5.43, 9.23], [7.21, 2.68, 10.27], [7.17, 9.05, 11.18], [7.15, 6.37, 11.8], [7.07, 3.83, 13.07], [7.15, 6.37, 14.35], [7.17, 9.05, 14.96], [7.21, 2.68, 15.88], [7.17, 5.43, 16.92], [7.16, 8.16, 17.83], [7.16, 1.79, 18.66], [7.17, 4.51, 19.58], [7.16, 7.26, 20.56], [7.16, 0.9, 21.41], [7.16, 3.62, 22.29], [7.16, 6.34, 23.22], [0.0, 4.57, 2.01], [0.0, 1.77, 2.96], [0.0, 8.18, 3.74], [0.0, 5.43, 4.74], [0.0, 2.69, 5.68], [0.0, -0.0, 6.5], [0.0, 6.35, 7.39], [0.0, 3.57, 8.41], [0.0, 0.88, 9.31], [0.0, 7.28, 10.08], [0.0, 4.48, 11.09], [0.0, 8.04, 13.07], [0.0, 4.49, 15.06], [0.0, 7.28, 16.07], [0.0, 0.88, 16.84], [0.0, 3.57, 17.73], [0.0, 6.35, 18.76], [0.0, -0.0, 19.64], [0.0, 2.69, 20.46], [0.0, 5.43, 21.4], [0.0, 8.18, 22.4], [0.0, 1.77, 23.18], [0.0, 4.57, 24.13], [2.86, 4.57, 2.01], [2.86, 1.77, 2.96], [2.87, 8.17, 3.74], [2.86, 5.43, 4.74], [2.87, 2.7, 5.69], [2.87, 0.0, 6.53], [2.86, 6.35, 7.4], [2.85, 3.6, 8.39], [2.85, 0.9, 9.34], [2.87, 7.3, 10.09], [2.88, 4.5, 11.04], [2.86, 1.85, 11.92], [2.85, 8.12, 13.07], [2.87, 1.85, 14.23], [2.88, 4.5, 15.1], [2.87, 7.3, 16.06], [2.85, 0.9, 16.81], [2.85, 3.6, 17.76], [2.86, 6.36, 18.75], [2.87, 0.0, 19.62], [2.87, 2.7, 20.46], [2.86, 5.43, 21.4], [2.87, 8.18, 22.41], [2.86, 1.77, 23.18], [2.86, 4.57, 24.13], [5.73, 4.57, 2.01], [5.73, 1.77, 2.96], [5.73, 8.17, 3.74], [5.73, 5.43, 4.74], [5.73, 2.7, 5.69], [5.73, 0.0, 6.53], [5.73, 6.35, 7.4], [5.75, 3.6, 8.39], [5.75, 0.9, 9.34], [5.73, 7.3, 10.09], [5.72, 4.5, 11.04], [5.73, 1.85, 11.92], [5.75, 8.12, 13.07], [5.73, 1.85, 14.23], [5.72, 4.5, 15.1], [5.73, 7.3, 16.05], [5.75, 0.9, 16.81], [5.75, 3.6, 17.76], [5.73, 6.35, 18.75], [5.73, 0.0, 19.62], [5.73, 2.7, 20.46], [5.73, 5.43, 21.4], [5.73, 8.18, 22.41], [5.73, 1.77, 23.18], [5.73, 4.57, 24.13], [0.02, 1.56, 13.07]], "top_of_the_easiest_route_A": [[1.43, 5.4, 0.0], [1.43, 2.71, 1.27], [1.43, 0.0, 1.85], [1.43, 0.0, 24.29], [1.43, 2.71, 24.87], [4.3, 5.4, 0.0], [4.3, 2.71, 1.27], [4.3, 0.0, 1.85], [4.3, 0.0, 24.29], [4.3, 2.71, 24.87], [7.16, 5.4, 0.0], [7.16, 2.71, 1.27], [7.16, 0.0, 1.85], [7.16, 0.0, 24.29], [7.16, 2.71, 24.87], [0.0, 1.01, 0.0], [0.0, 7.2, 1.18], [0.0, 7.2, 24.96], [2.86, 1.01, 0.0], [2.86, 7.2, 1.18], [2.86, 7.2, 24.96], [5.73, 1.01, 0.0], [5.73, 7.2, 1.18], [5.73, 7.2, 24.96], [1.43, 6.32, 2.91], [1.43, 3.59, 3.84], [1.43, 0.85, 4.72], [1.43, 7.2, 5.58], [1.43, 4.46, 6.51], [1.43, 1.71, 7.42], [1.44, 8.05, 8.27], [1.43, 5.33, 9.16], [1.44, 2.7, 9.92], [1.44, 8.66, 10.94], [1.44, 6.25, 11.79], [1.44, 4.02, 13.29], [1.44, 6.46, 14.37], [1.44, 9.15, 14.88], [1.44, 2.8, 16.01], [1.44, 5.53, 16.94], [1.44, 8.24, 17.8], [1.44, 1.85, 18.66], [1.43, 4.58, 19.61], [1.43, 7.31, 20.56], [1.43, 0.93, 21.4], [1.43, 3.65, 22.29], [1.43, 6.36, 23.23], [4.3, 6.32, 2.9], [4.3, 3.59, 3.84], [4.3, 0.84, 4.72], [4.3, 7.21, 5.57], [4.33, 4.46, 6.51], [4.3, 1.7, 7.48], [4.31, 8.1, 8.32], [4.33, 5.3, 9.22], [4.23, 2.59, 10.23], [4.24, 8.97, 11.18], [4.3, 6.25, 11.78], [4.29, 3.68, 13.09], [4.29, 6.43, 14.33], [4.29, 9.15, 14.83], [4.32, 2.8, 16.02], [4.32, 5.54, 16.94], [4.31, 8.23, 17.81], [4.3, 1.84, 18.66], [4.3, 4.59, 19.62], [4.3, 7.31, 20.56], [4.3, 0.93, 21.4], [4.3, 3.65, 22.29], [4.3, 6.36, 23.23], [7.16, 6.32, 2.9], [7.16, 3.59, 3.84], [7.16, 0.84, 4.72], [7.16, 7.21, 5.57], [7.13, 4.46, 6.51], [7.16, 1.7, 7.48], [7.15, 8.1, 8.32], [7.13, 5.3, 9.22], [7.23, 2.59, 10.23], [7.22, 8.97, 11.18], [7.16, 6.25, 11.78], [7.18, 3.68, 13.09], [7.18, 6.43, 14.33], [7.17, 9.15, 14.83], [7.14, 2.8, 16.02], [7.15, 5.54, 16.94], [7.16, 8.23, 17.81], [7.16, 1.84, 18.66], [7.16, 4.59, 19.62], [7.16, 7.31, 20.56], [7.16, 0.93, 21.4], [7.16, 3.65, 22.29], [7.16, 6.36, 23.23], [0.0, 4.56, 2.0], [-0.0, 1.75, 2.96], [0.0, 8.14, 3.73], [-0.0, 5.4, 4.72], [-0.02, 2.64, 5.65], [-0.0, -0.07, 6.5], [-0.03, 6.26, 7.37], [-0.06, 3.54, 8.28], [0.04, 0.8, 9.33], [-0.05, 7.08, 10.01], [0.07, 4.36, 11.08], [0.06, 8.06, 13.01], [0.02, 2.01, 14.22], [-0.04, 4.59, 15.18], [-0.01, 7.4, 16.03], [-0.01, 0.95, 16.8], [-0.01, 3.69, 17.8], [0.0, 6.43, 18.76], [0.0, 0.05, 19.61], [0.0, 2.74, 20.46], [0.0, 5.48, 21.42], [0.0, 8.2, 22.41], [0.0, 1.78, 23.18], [0.0, 4.58, 24.14], [2.86, 4.56, 2.01], [2.86, 1.75, 2.96], [2.86, 8.14, 3.73], [2.87, 5.4, 4.72], [2.88, 2.64, 5.65], [2.87, -0.07, 6.5], [2.9, 6.26, 7.37], [2.93, 3.55, 8.28], [2.83, 0.8, 9.33], [2.92, 7.08, 10.01], [2.8, 4.36, 11.08], [2.82, 8.06, 13.01], [2.86, 2.01, 14.22], [2.91, 4.59, 15.18], [2.88, 7.4, 16.03], [2.88, 0.95, 16.8], [2.88, 3.69, 17.8], [2.87, 6.43, 18.76], [2.87, 0.05, 19.61], [2.87, 2.74, 20.46], [2.86, 5.48, 21.42], [2.86, 8.2, 22.41], [2.86, 1.78, 23.18], [2.86, 4.58, 24.14], [5.73, 4.56, 2.01], [5.73, 1.74, 2.96], [5.73, 8.14, 3.72], [5.73, 5.4, 4.71], [5.73, 2.62, 5.66], [5.73, -0.06, 6.5], [5.73, 6.3, 7.37], [5.73, 3.48, 8.38], [5.73, 0.83, 9.39], [5.73, 7.19, 10.08], [5.73, 4.32, 11.1], [5.73, 1.73, 11.94], [5.73, 8.06, 12.99], [5.73, 1.99, 14.28], [5.73, 4.6, 15.1], [5.73, 7.4, 15.99], [5.73, 0.94, 16.78], [5.73, 3.7, 17.83], [5.73, 6.43, 18.77], [5.73, 0.05, 19.61], [5.73, 2.74, 20.47], [5.73, 5.48, 21.43], [5.73, 8.2, 22.42], [5.73, 1.79, 23.18], [5.73, 4.58, 24.14], [1.44, 1.67, 12.31]]}, "notes_on_the_results": {"doubts": ["For Ti in place of Ni, with one Ni vacancy, at the boundary: its route along [1-30] passes a form with an atom on another element's site, and such routes weren't sought systematically.", "For Ti in place of Ni, with one Ni vacancy, at the boundary: its highest hop along [1-30] moves 3 atoms at once, by 7.6 Å in all, in a cell only 8.6 Å wide, so its barrier may depend on that width."]}, "run_times": ["search for forms and paths on the learned potential PET-MAD, 2 runs (167 atoms): 28 to 3,053 s each on 16 vCPUs (AMD EPYC, AMD EPYC 9755).", "force constants on the learned potential PET-MAD, from which DFT's optimiser starts, 12 runs (167 atoms): 48 to 456 s each on 8 vCPUs (AMD EPYC, AMD EPYC 9755, Intel Xeon).", "r²SCAN relaxations of forms, paths and saddles in the DFT code, 14 runs (167 atoms): 20 to 192 s each on one H100.", "search for forms and paths on the learned potential PET-MAD, 14 runs (127 to 167 atoms): 3 to 653 s each on 8 vCPUs (AMD EPYC, AMD EPYC 9755, Intel Xeon).", "r²SCAN single point, with a search for lower electronic states, in the DFT code, 15 runs (127 to 167 atoms): 38 to 85 s each on one H100.", "PBEsol stresses of the perfect crystal, for its lattice, in the DFT code (2 atoms): 5 s on 16 vCPUs (AMD EPYC).", "PBEsol single point, with a search for lower electronic states, in the DFT code, 5 runs (127 to 167 atoms): 20 to 32 s each on one H100.", "RPBE stresses of the perfect crystal, for its lattice, in the DFT code (2 atoms): 7 s on 16 vCPUs (AMD EPYC).", "RPBE single point, with a search for lower electronic states, in the DFT code, 6 runs (127 to 167 atoms): 18 to 32 s each on one H100.", "r²SCAN single point, with a search for lower electronic states, in the DFT code, 2 runs (128 to 168 atoms): 32 to 44 s each on one H200.", "PBEsol single point, with a search for lower electronic states, in the DFT code, 2 runs (128 to 168 atoms): 24 to 25 s each on one H200.", "RPBE single point, with a search for lower electronic states, in the DFT code (168 atoms): 22 s on one H200.", "r²SCAN relaxations of forms, paths and saddles in the DFT code, 4 runs (127 atoms): 336 to 1,041 s each on 8 vCPUs (AMD EPYC 9755)."]}